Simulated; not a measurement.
{"title": "Diffusion of F through CoAl, as an interstitial", "series": ["F in intermetallic compounds, between the sites", "Light impurities in CoAl, between the sites"], "method": "Plane-wave PAW DFT in VASP 6.6.1, in a neutral periodic cell of the ideal crystal, of fixed size, with no spin–orbit coupling. The supercells have no spin, though PBEsol tested the guest's main structures for a moment. The learned potentials PET-MAD-S 1.6 and PET-OMAD-S 1.0 proposed structures and shaped the optimiser's steps, and give none of the values. r²SCAN relaxed them with quicker settings: a coarse 2×2×2 k-mesh, a smearing of 0.2 eV, a cutoff of 400 eV, and softer PAW datasets, some with fewer semicore shells. Those also gave the guest's force constants, by central differences with the host held still. Its final energies are single points at 500 eV, with the recommended or harder datasets, on a 5×5×5 mesh in the coarse mesh's density (Harris's energy), extrapolated from a smearing of 0.1 eV to none. For those each structure was given any symmetry that it had within 0.1 Å, and stretched to those datasets' lattice, which was relaxed at 800 eV. r²SCAN+rVV10, PBEsol and RPBE gave single points at those structures on the coarse mesh, stretched to each one's own lattice (for r²SCAN+rVV10 only to first order, by the pressure), and take r²SCAN's correction for the mesh and its force constants. Each relaxed its own gases and elements.", "search": "Between them the potentials found 7 forms and tried 100 paths. r²SCAN's runs on those that could matter numbered 5 for single points, 2 for relaxations and 2 for searches for saddles. Each new saddle that converged was followed down to its ends. Twenty random cases were searched again, harder and from another seed but with the same potentials. They gave no path that was over 0.02 eV (1%) lower. The guest may push out a host atom that stays near, but the crystal has no other defect. In a real film, grain boundaries are often much faster than the lattice.", "definitions": "A migration barrier is the highest saddle of the lowest path found on which the guest can travel without end in those directions, over its lowest form. Directions are on the conventional cell's three axes. The diffusivity is a lone interstitial's, from harmonic transition-state theory for each hop found, summed over the crystal's network of them. It counts only the guest's own vibrations, and leaves out the host's, tunnelling, recrossing, expansion, melting and changes of phase. The theory fails where a barrier is under a few kT, and an error of 0.1 eV is 0.75 decades at 400 °C. The activation energy and D₀ are those of the tangent to ln D against 1/kT. The permeability is the interstitials' steady flux times a film's thickness, with 1 bar of each named gas on one side and no guest on the other. It assumes a dilute solution, surfaces in equilibrium with the gases, and that no compound of the guest forms, so under a reactive gas it's only a coefficient, to be scaled down to the guest's real activity. A relaxation volume is the defect's swelling of the crystal at a fixed shape: the rise in the cell's pressure times its volume, over the bulk modulus for an even scaling of the perfect crystal. A free crystal's can differ much where the crystal is anisotropic or its atoms shift under pressure, and a small one even in sign. The strain energy is roughly what the even swelling would release, and hasn't been taken off.", "known_errors": "We found no sound measurement for this sort of guest and host, so these values are unchecked. In tests, a still finer mesh moved barriers by up to 0.04 eV (3%) in eight cases, harder datasets at 600 eV by up to 0.01 eV (1%) in six, and a self-consistent density by as much in five. The fine mesh's own correction can be 0.2 eV (about 10%), so the path that the coarse one chose may not be quite the lowest. The cell's size wasn't tested. Relaxation volumes come from the coarse mesh, and were up to 12% off for five interstitials, and probably about 20% for copper's vacancy, though one doubtful test gave 50%. A hop that seemed to lie well under the highest had only one single point, which can miss its top.", "doubts": ["In tests with spin in another program, r²SCAN gave this crystal moments, alone or around a vacancy, which are probably an error of that functional. These runs leave them out."], "host": {"name": "CoAl", "structure": "CsCl type", "space_group": "Pm-3m (221)", "r²SCAN lattice constants, Å": [2.822, 2.822, 2.822], "r²SCAN bulk modulus, under a uniform stretch with no relaxation, GPa": 198, "supercell": "108 sites, about 12 Å or more from their images", "formation energy, eV per atom": {"r²SCAN": -0.57, "r²SCAN+rVV10": -0.56, "PBEsol": -0.63, "RPBE": -0.58}, "r²SCAN mean Bader charges, e": {"Co": -2.05, "Al": 2.05}}, "traps": "In r²SCAN, the Al vacancy binds this guest by 2.58 eV. That vacancy isn't a plain one: with the guest a host atom takes another element's site. In r²SCAN, the Co vacancy binds this guest by 2.81 eV. With vacancies in equilibrium, r²SCAN has at most about 10^-14 of the guests as interstitials at 400 °C. So a measured diffusivity would be that much lower, unless the guest moves faster with vacancies, which wasn't calculated. Such traps lower the effective diffusivity, but not the steady permeation by interstitials.", "values": {"migration barrier in all three dimensions, eV": {"static": {"r²SCAN": 0.22, "r²SCAN+rVV10": 0.23, "PBEsol": 0.25, "RPBE": 0.13}, "with zero-point energies": {"r²SCAN": 0.2, "r²SCAN+rVV10": 0.21, "PBEsol": 0.23, "RPBE": 0.11}}, "agreement": "r²SCAN, r²SCAN+rVV10, PBEsol and RPBE put the lowest static barrier from 0.13 to 0.25 eV, a spread of 55% of r²SCAN's value. Only r²SCAN is at its own minimum and saddle, which may explain part of that.", "diffusivity": {"log₁₀ D, with D in m²/s": {"100 °C": {"r²SCAN": -9.8, "r²SCAN+rVV10": -10.0, "PBEsol": -10.2, "RPBE": -8.6}, "400 °C": {"r²SCAN": -8.5, "r²SCAN+rVV10": -8.7, "PBEsol": -8.8, "RPBE": -7.9}, "800 °C": {"r²SCAN": -7.9, "r²SCAN+rVV10": -8.0, "PBEsol": -8.1, "RPBE": -7.5}}, "activation energy at 400 °C, eV": {"r²SCAN": 0.22, "r²SCAN+rVV10": 0.23, "PBEsol": 0.24, "RPBE": 0.13}, "log₁₀ D₀ at 400 °C, with D₀ in m²/s": {"r²SCAN": -6.9, "r²SCAN+rVV10": -6.9, "PBEsol": -6.9, "RPBE": -6.9}}, "log₁₀ of the permeability, in atoms m⁻¹ s⁻¹": {"under F₂": {"100 °C": {"r²SCAN": -4.5, "r²SCAN+rVV10": -3.9, "PBEsol": -2.8, "RPBE": -4.5}, "400 °C": {"r²SCAN": 5.7, "r²SCAN+rVV10": 6.0, "PBEsol": 6.6, "RPBE": 5.7}, "800 °C": {"r²SCAN": 10.5, "r²SCAN+rVV10": 10.7, "PBEsol": 11.1, "RPBE": 10.4}}, "under HF and H₂": {"100 °C": {"r²SCAN": -41.9, "r²SCAN+rVV10": -41.2, "PBEsol": -39.9, "RPBE": -40.3}, "400 °C": {"r²SCAN": -15.2, "r²SCAN+rVV10": -14.8, "PBEsol": -14.1, "RPBE": -14.3}, "800 °C": {"r²SCAN": -2.8, "r²SCAN+rVV10": -2.5, "PBEsol": -2.0, "RPBE": -2.2}}}}, "the lowest form, in r²SCAN": {"form": "The guest lies 1.49 Å from the nearest site, which is one of Co.", "guest's nearest atoms' distances, Å": {"Al": [1.86, 1.86], "Co": [1.86, 1.86]}, "guest's Bader charge, e": -0.97, "guest's Bader volume, Å³": 8.0, "quanta of the guest's vibrations, meV": [36, 42, 73], "relaxation volume, Å³": 13.4, "strain energy of the fixed cell, eV": 0.09, "atoms around the guest (x y z from it, Å)": "Al -1.03 0.00 1.55; Al -1.03 0.00 -1.55; Co 0.55 -1.78 0.00; Co 0.55 1.78 0.00; Al 1.96 0.00 -1.46; Al 1.96 0.00 1.46; Co -2.36 1.45 0.00; Co -2.36 -1.45 0.00; Co 0.49 1.42 2.80; Co 0.49 -1.42 2.80; Co 0.49 1.42 -2.80; Co 0.49 -1.42 -2.80; Al -0.95 -2.87 -1.43; Al -0.95 -2.87 1.43; Al -0.95 2.87 -1.43; Al -0.95 2.87 1.43"}, "the highest saddle for travel in all three dimensions, in r²SCAN": {"on a hop in which": "the guest moves 1.3 Å", "form": "The guest lies 1.43 Å from the nearest site, which is one of Al.", "guest's nearest atoms' distances, Å": {"Al": [1.74, 1.74], "Co": [2.02, 2.2, 2.2]}, "guest's Bader charge, e": -0.99, "guest's Bader volume, Å³": 8.1, "quanta of the guest's vibrations across the path, meV": [38, 76], "relaxation volume, Å³": 14.2, "strain energy of the fixed cell, eV": 0.1, "atoms around the guest (x y z from it, Å)": "Al 1.71 0.23 0.23; Al -1.71 0.23 0.23; Co 0.00 -1.43 -1.43; Co 0.00 1.75 -1.33; Co 0.00 -1.33 1.75; Co 0.00 1.70 1.70; Al -1.41 0.18 -2.66; Al 1.41 -2.66 0.18; Al -1.41 -2.66 0.18; Al 1.41 0.18 -2.66; Co 2.82 -1.24 -1.24; Co -2.82 -1.24 -1.24; Al -1.41 3.02 0.19; Al 1.41 0.19 3.02; Al -1.41 0.19 3.02; Al 1.41 3.02 0.19; Co 2.83 -1.25 1.61; Co -2.83 1.61 -1.25; Co -2.83 -1.25 1.61; Co 2.83 1.61 -1.25"}, "path": {"about": "These hops can be repeated without end, with any steps between forms that differ by under 0.35 Å, which are taken to have no barrier and aren't listed. Energies here are r²SCAN's with the quicker settings, which can be 0.1 eV or more off, over form A, which is the lowest. A form with no energy wasn't fully relaxed in DFT, and its shape may be a learned potential's.", "forms": {"A": {"energy, eV": 0.0, "form": "The guest lies 1.49 Å from the nearest site, which is one of Co.", "guest's nearest atoms' distances, Å": {"Al": [1.86, 1.86], "Co": [1.86, 1.86]}}}, "hops": [{"from": "A", "to": "A", "in which": "the guest moves 1.3 Å", "top, eV": 0.24}]}, "run_times": ["a perfect crystal, relaxed in r²SCAN in VASP, 4 runs (1 to 2 atoms): 50 to 189 s each on 32 vCPUs (AMD EPYC, Intel Xeon).", "a perfect crystal, relaxed in PBEsol in VASP, 3 runs (1 to 2 atoms): 21 to 140 s each on 32 vCPUs (AMD EPYC).", "a perfect crystal, relaxed in RPBE in VASP, 3 runs (1 to 2 atoms): 27 to 172 s each on 32 vCPUs (AMD EPYC).", "a perfect crystal, relaxed in r²SCAN+rVV10 in VASP, 3 runs (1 to 2 atoms): 52 to 237 s each on 32 vCPUs (AMD EPYC).", "a reference gas, relaxed in r²SCAN in VASP, with its vibrations, 3 runs (2 atoms): 197 to 355 s each on 16 vCPUs (AMD EPYC, Intel Xeon).", "a reference gas, relaxed in PBEsol in VASP, with its vibrations, 3 runs (2 atoms): 142 to 195 s each on 16 vCPUs (AMD EPYC, Intel Xeon).", "a reference gas, relaxed in RPBE in VASP, with its vibrations, 3 runs (2 atoms): 90 to 153 s each on 16 vCPUs (AMD EPYC).", "a reference gas, relaxed in r²SCAN+rVV10 in VASP, with its vibrations, 3 runs (2 atoms): 550 to 829 s each on 16 vCPUs (AMD EPYC).", "single points in r²SCAN and r²SCAN+rVV10 in VASP, with Bader charges by critic2, and r²SCAN's levels on the fine mesh, 4 runs (108 to 109 atoms): 1,360 to 4,938 s each on 32 vCPUs (AMD EPYC, Intel Xeon).", "a PBEsol single point in VASP, on the coarse mesh, 4 runs (108 to 109 atoms): 511 to 690 s each on 16 vCPUs (AMD EPYC).", "a RPBE single point in VASP, on the coarse mesh, 4 runs (108 to 109 atoms): 492 to 745 s each on 16 vCPUs (AMD EPYC, Intel Xeon).", "a search for forms and paths with the learned potential PET-MAD-S 1.6, which only proposes structures (109 atoms): 963 s on 8 vCPUs (Intel Xeon).", "a search for forms and paths with the learned potential PET-OMAD-S 1.0, which only proposes structures (109 atoms): 341 s on 8 vCPUs (AMD EPYC).", "the choice of the next runs, with any further paths from the learned potential PET-MAD-S 1.6, 3 runs: 2 s each on 4 vCPUs (AMD EPYC, Intel Xeon).", "a r²SCAN single point in VASP, to screen a proposed structure, 5 runs (109 atoms): 506 to 2,698 s each on 16 vCPUs (AMD EPYC, Intel Xeon).", "a r²SCAN relaxation in VASP, with the guest's force constants, 2 runs (109 atoms): 1,448 to 3,540 s each on 32 vCPUs (AMD EPYC, Intel Xeon).", "a r²SCAN search for a saddle in VASP, with the guest's force constants and a descent to its ends, 2 runs (109 atoms): 2,201 to 5,438 s each on 32 vCPUs (AMD EPYC).", "PBEsol single points in VASP, with and without spin, 2 runs (109 atoms): 1,453 to 1,684 s each on 16 vCPUs (AMD EPYC, Intel Xeon)."]}